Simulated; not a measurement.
{"formula": "Sc5ZnIn3", "space_group": "P6_3/mcm", "property": "Bader charges", "method": {"name": "r²SCAN, with Bader's analysis of the density", "program": "our DFT code", "known_error": "In our tests on over 100 crystals, our DFT code's and VASP's mean charges of an element differed by 0.01 e in the median, and by about 0.3 e at most, in perchlorates, where our DFT code's match a calculation with all the electrons."}, "notes": ["Sites are numbered by element in the order of the structure's list, and are given only where an element's atoms differ by 0.05 e or more.", "A Bader charge is not an oxidation state: in a salt it's usually smaller, and in an alloy it also counts how the atoms share the space.", "Our own script averages the atoms' charges, and gives any maximum of the density on a bond between two like atoms of a non-metal or metalloid to those atoms.", "Electrons between the atoms, as in an electride, count as an atom's unless the density has a maximum there."], "structure": {"cell": {"a": 8.628, "c": 6.219}, "sites": [["Sc", "4d", "1/3", "2/3", 0], ["Sc", "6g", 0.2735, 0, 0.25], ["Zn", "2b", 0, 0, 0], ["In", "6g", 0.6196, 0, 0.25]], "relaxed_in": "r²SCAN", "starting_structure": "a guess, made by putting other elements into another crystal's structure, and relaxing or resizing it with learned potentials"}, "values": {"mean_charges_e": {"Sc": 1.41, "Zn": -1.01, "In": -2.01}, "charges_of_unlike_sites_e": {"Sc1": 1.37, "Sc2": 1.44}, "mean_basin_volumes_Å3": {"Sc": 13.3, "Zn": 23.5, "In": 36.8}}, "ground_state": {"method": "r²SCAN", "program": "our DFT code", "energy_above_hull_meV_per_atom": 9, "magnetic_order": "none"}, "run_times": {"this_property": ["Our DFT code, r²SCAN single point with Bader charges (18 atoms, 288 k-points): 15 s on 16 vCPUs (AMD EPYC)."]}}